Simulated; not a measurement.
{"series": "Ni clusters on bare CoSi₂(111), ending in a Si–Co–Si trilayer", "what_changes": "the number of atoms", "about": "These values are gathered from the members' own records, and the series may have further members that aren't given here. A pair of members is compared in the methods that have both. The methods disagree on it if two put it in opposite orders, each by more than any stated margin, and it's otherwise too close to tell if one is within that margin. Signs are counted likewise. A percentage is null where the mean size is within the margin. Agreement between methods doesn't show that they're right.", "quantities": [{"quantity": "binding of the last atom, against a lone adatom, in eV", "methods_and_checks": ["Slab DFT in our DFT code, on the lowest flat and heaped clusters that a search with learned potentials and DFT found. Each semilocal method relaxed those, and any hybrid's or VASP's values are single points. A positive binding is a gain. One that breaks or much stretches a bond of the slab counts as reacted, and is used only where no other was found, or where most clusters react. A cluster is heaped if an atom sits on top of others, or stands over 1.2 Å above one and clearly further from the slab, so an upright one counts. Any other is called flat, and can be tilted, puckered or even three-dimensional. Either may be a saddle. This method missed our own marks against measurements. In r²SCAN+rVV10, dimers' binding on metals had a median error of 47% (0.09 eV; always guessing the measured median gives 34%), too strong in 6 of 14, with the right sign in 10 of 11 changes over 0.1 eV. Lone atoms' binding, nearly all on metals, had a median error of 26% (0.53 eV; always guessing the measured median gives 15%), too strong in 21 of 26, with the right sign in 48 of 62 changes over 0.1 eV. Whether the flat cluster of six is the lower gave the observed wetting in 50 of 59 pairs, and wrongly said 'wets' in 9 and 'does not wet' in 0, while guessing that metals alone are wetted gets 50. No nitride, silica or passivated face was among these. The search can miss a form's lowest cluster, and the slab, its mesh or a sheet's cell can be too small. A search of twice the effort from another seed, on 25 random pairs whose surface mostly stays intact, ended over 0.1 eV lower for 8 of 129 structures and as much higher for 1 (by at most 1.2 eV, or 11% of that one's binding against free atoms). It found 6 forms that the first hadn't, and missed 3. With a denser mesh (and a metal one layer thicker) or a wider sheet, the binding per atom of 12 clusters of four against free atoms moved by at most 0.09 eV (2%). Heaped less flat moved by at most 0.11 eV (10% of its mean size), but for one case whose new search missed the lowest heap, by 2.0 eV."], "members": [{"member": "2 atoms", "r²SCAN+rVV10": -1.79, "RPBE": -1.51}, {"member": "3 atoms", "note": "Its flat form's atoms differ in height by 0.8 Å, so that form isn't a level layer.", "r²SCAN+rVV10": 0.0, "RPBE": -0.06}, {"member": "4 atoms", "note": "Its flat form's atoms differ in height by 1.0 Å, so that form isn't a level layer.", "r²SCAN+rVV10": -0.09, "RPBE": -0.18}, {"member": "5 atoms", "note": "Its flat form's atoms differ in height by 0.9 Å, so that form isn't a level layer. Its own record lists doubts.", "r²SCAN+rVV10": -2.0}, {"member": "6 atoms", "note": "Its flat form's atoms differ in height by 1.4 Å, so that form isn't a level layer. A reacted structure lies 0.5 eV lower in r²SCAN+rVV10. Its own record lists doubts.", "r²SCAN+rVV10": -0.55}], "agreement": {"margin": 0.05, "RPBE against r²SCAN+rVV10": {"on_each_member's_sign": {"agree": 2, "disagree": 0, "too_close_to_tell": 1}, "on_each_pair's_order": {"agree": 3, "disagree": 0}, "mean_difference": 0.0433, "mean_absolute_difference_as_percent_of_the_mean_size": 22.9, "mean_absolute_difference_in_changes_between_members_as_percent_of_their_mean_size": 20.7}}}, {"quantity": "energy per atom over the bulk metal, in eV", "methods_and_checks": ["Slab DFT in our DFT code, on the lowest flat and heaped clusters that a search with learned potentials and DFT found. Each semilocal method relaxed those, and any hybrid's or VASP's values are single points. A positive binding is a gain. One that breaks or much stretches a bond of the slab counts as reacted, and is used only where no other was found, or where most clusters react. A cluster is heaped if an atom sits on top of others, or stands over 1.2 Å above one and clearly further from the slab, so an upright one counts. Any other is called flat, and can be tilted, puckered or even three-dimensional. Either may be a saddle. This method missed our own marks against measurements. In r²SCAN+rVV10, dimers' binding on metals had a median error of 47% (0.09 eV; always guessing the measured median gives 34%), too strong in 6 of 14, with the right sign in 10 of 11 changes over 0.1 eV. Lone atoms' binding, nearly all on metals, had a median error of 26% (0.53 eV; always guessing the measured median gives 15%), too strong in 21 of 26, with the right sign in 48 of 62 changes over 0.1 eV. Whether the flat cluster of six is the lower gave the observed wetting in 50 of 59 pairs, and wrongly said 'wets' in 9 and 'does not wet' in 0, while guessing that metals alone are wetted gets 50. No nitride, silica or passivated face was among these. The search can miss a form's lowest cluster, and the slab, its mesh or a sheet's cell can be too small. A search of twice the effort from another seed, on 25 random pairs whose surface mostly stays intact, ended over 0.1 eV lower for 8 of 129 structures and as much higher for 1 (by at most 1.2 eV, or 11% of that one's binding against free atoms). It found 6 forms that the first hadn't, and missed 3. With a denser mesh (and a metal one layer thicker) or a wider sheet, the binding per atom of 12 clusters of four against free atoms moved by at most 0.09 eV (2%). Heaped less flat moved by at most 0.11 eV (10% of its mean size), but for one case whose new search missed the lowest heap, by 2.0 eV."], "members": [{"member": "2 atoms", "r²SCAN+rVV10": 0.0, "RPBE": -0.13}, {"member": "3 atoms", "note": "Its flat form's atoms differ in height by 0.8 Å, so that form isn't a level layer.", "r²SCAN+rVV10": -0.3, "RPBE": -0.36}, {"member": "4 atoms", "note": "Its flat form's atoms differ in height by 1.0 Å, so that form isn't a level layer.", "r²SCAN+rVV10": -0.43, "RPBE": -0.45}, {"member": "5 atoms", "note": "Its flat form's atoms differ in height by 0.9 Å, so that form isn't a level layer. Its own record lists doubts.", "r²SCAN+rVV10": -0.12}, {"member": "6 atoms", "note": "Its flat form's atoms differ in height by 1.4 Å, so that form isn't a level layer. A reacted structure lies 0.5 eV lower in r²SCAN+rVV10. Its own record lists doubts.", "r²SCAN+rVV10": -0.16, "RPBE": -0.22}], "agreement": {"margin": 0.04, "RPBE against r²SCAN+rVV10": {"on_each_member's_sign": {"agree": 3, "disagree": 0, "too_close_to_tell": 1}, "on_each_pair's_order": {"agree": 6, "disagree": 0}, "mean_difference": -0.0675, "mean_absolute_difference_as_percent_of_the_mean_size": 30.3, "mean_absolute_difference_in_changes_between_members_as_percent_of_their_mean_size": 23.1}}}, {"quantity": "heaped less flat, for the whole cluster (positive if flat is lower), in eV", "methods_and_checks": ["Slab DFT in our DFT code, on the lowest flat and heaped clusters that a search with learned potentials and DFT found. Each semilocal method relaxed those, and any hybrid's or VASP's values are single points. A positive binding is a gain. One that breaks or much stretches a bond of the slab counts as reacted, and is used only where no other was found, or where most clusters react. A cluster is heaped if an atom sits on top of others, or stands over 1.2 Å above one and clearly further from the slab, so an upright one counts. Any other is called flat, and can be tilted, puckered or even three-dimensional. Either may be a saddle. This method missed our own marks against measurements. In r²SCAN+rVV10, dimers' binding on metals had a median error of 47% (0.09 eV; always guessing the measured median gives 34%), too strong in 6 of 14, with the right sign in 10 of 11 changes over 0.1 eV. Lone atoms' binding, nearly all on metals, had a median error of 26% (0.53 eV; always guessing the measured median gives 15%), too strong in 21 of 26, with the right sign in 48 of 62 changes over 0.1 eV. Whether the flat cluster of six is the lower gave the observed wetting in 50 of 59 pairs, and wrongly said 'wets' in 9 and 'does not wet' in 0, while guessing that metals alone are wetted gets 50. No nitride, silica or passivated face was among these. The search can miss a form's lowest cluster, and the slab, its mesh or a sheet's cell can be too small. A search of twice the effort from another seed, on 25 random pairs whose surface mostly stays intact, ended over 0.1 eV lower for 8 of 129 structures and as much higher for 1 (by at most 1.2 eV, or 11% of that one's binding against free atoms). It found 6 forms that the first hadn't, and missed 3. With a denser mesh (and a metal one layer thicker) or a wider sheet, the binding per atom of 12 clusters of four against free atoms moved by at most 0.09 eV (2%). Heaped less flat moved by at most 0.11 eV (10% of its mean size), but for one case whose new search missed the lowest heap, by 2.0 eV."], "members": [{"member": "4 atoms", "note": "Its flat form's atoms differ in height by 1.0 Å, so that form isn't a level layer.", "r²SCAN+rVV10": 4.91, "RPBE": 4.08}, {"member": "5 atoms", "note": "Its flat form's atoms differ in height by 0.9 Å, so that form isn't a level layer. Its own record lists doubts.", "r²SCAN+rVV10": 2.8}, {"member": "6 atoms", "note": "Its flat form's atoms differ in height by 1.4 Å, so that form isn't a level layer. A reacted structure lies 0.5 eV lower in r²SCAN+rVV10. Its own record lists doubts.", "r²SCAN+rVV10": 2.13, "RPBE": 1.83}], "agreement": {"margin": 0.05, "RPBE against r²SCAN+rVV10": {"on_each_member's_sign": {"agree": 2, "disagree": 0}, "on_each_pair's_order": {"agree": 1, "disagree": 0}, "mean_difference": -0.565, "mean_absolute_difference_as_percent_of_the_mean_size": 16.1, "mean_absolute_difference_in_changes_between_members_as_percent_of_their_mean_size": 19.1}}}]}